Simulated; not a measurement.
{"material": "Pnma Sb₂S₃(100) on P-4m2 CdZnTe₂(100) [zincblende (110)]", "family": "junctions of semiconductors and insulators", "design": {"substrate": "CdZnTe2", "film": "Sb2S3", "fit": 1}, "method": "One abrupt interface between two stoichiometric slabs in vacuum, at 0 K, with the film strained to the substrate. Indices are on the axes of each space group's standard setting. Each crystal was relaxed beforehand in r²SCAN+rVV10 in VASP. The learned potential PET-MAD ranked its faces and endings, and with D3 chose the arrangement, and but for magnetic metals and some other magnets set the film's thinning and inner displacements and each slab's far face, which DFT holds as they are. r²SCAN+rVV10 in our DFT code (PAW, 480 eV, dipole correction) relaxed up to 6 Å on each side of the interface, and the same atoms of each slab alone, for up to three pairs of endings. The values are those of the pair with the highest work of separation less the cost of its two cuts, which is the potential's less what the bare slabs gain in DFT. Band edges are those of the unstrained bulk crystals in HSE06, plus any spin–orbit shift from r²SCAN in VASP, lined up by the atoms' potentials in each slab's middle, and followed to the interface along any field there.", "check_against_measurements": {"summary": "The valence offsets were compared with published measurements on 103 pairs, whatever face was measured, and the conduction offsets on 40, many of them derived from measured gaps. They were 0.91 and 0.93 eV off (root mean square). Half of the valence offsets were within 0.38 eV, but 19 missed by over 1 eV, and the worst by 3.9 eV. Sorted afterwards, those with a face that is said to be made neutral by a partly filled plane, or with a warning of a field, did no better than predicting no change, and those with a gap of over 6 eV were about 1.2 eV off. The work and the dipole are unchecked. About a fifth of the library was added after this comparison: most of its magnets, ordered alloys and semimetals, every crystal of over 24 atoms, and those with Pr, Nd or a noble gas.", "properties": {"valence offset": {"bar": "missed, with a mean error in a change of 0.92 eV, against a bar of 0.35 and 1.76 for predicting no change", "least_change_taken_as_resolved": "0.95 eV"}, "conduction offset": {"bar": "missed, with a mean error in a change of 0.70 eV, against a bar of 0.35 and 1.42 for predicting no change", "least_change_taken_as_resolved": "0.95 eV"}}}, "warnings": ["Under this face, CdZnTe₂'s ordered cell has planes with unlike shares of Cd and Zn, where a random alloy's are alike. So its bare levels and the values belong to this ordering and ending, and needn't be the alloy's.", "CdZnTe₂ is a small ordered cell, which stands for a crystal whose mixed atoms are usually disordered. Its gap and band edges may differ from a random one's by a few tenths of an eV.", "Nothing tests how far the two crystals would react in time, or whether this interface could be grown. Other faces, endings or oxygen contents can give very different values."], "substrate": {"formula": "CdZnTe2", "space_group": "P-4m2", "lattice_lengths_A": [4.431, 4.431, 6.381], "face": "(100)", "cells_in_the_ending": 1, "outer_planes_before_relaxing": "CdTe, ZnTe at 2.2 Å", "on_the_relaxed_bare_face": "each element's outermost atom lies at a depth of 0.0 Å for Te, 0.7 Å for Cd and 2.3 Å for Zn", "hse06_gap_eV": 1.53, "r2scan_rvv10_gap_without_spin_orbit_coupling_eV": 1.36, "spin_orbit_coupling_included": true, "bare_ionisation_energy_eV": 5.32, "bare_electron_affinity_eV": 3.79}, "film": {"formula": "Sb2S3", "space_group": "Pnma", "lattice_lengths_A": [11.443, 3.839, 11.22], "face": "(100)", "cells_in_the_ending": 1, "outer_planes_before_relaxing": "S, SbS at 0.8 Å, SbS at 1.9 Å, SbS at 2.8 Å", "on_the_relaxed_bare_face": "each element's outermost atom lies at a depth of 0.0 Å for S and 0.7 Å for Sb", "note": "The lattice lengths are the unstrained crystal's, and the bare levels the strained film's.", "hse06_gap_eV": 1.78, "r2scan_rvv10_gap_without_spin_orbit_coupling_eV": 1.47, "spin_orbit_coupling_included": true, "bare_ionisation_energy_eV": 5.78, "bare_electron_affinity_eV": 3.99}, "fit": "2 cells of Sb₂S₃(100) on 3 of CdZnTe₂(100), with [010] along [011], in 84.8 Å² and 140 atoms; the film is strained by +1.4% and −2.9% in the plane and +0.7% along its normal", "values": {"valence_offset_eV": -0.68, "conduction_offset_eV": -0.43, "work_of_separation_J_per_m2": 0.21, "shortest_distance_across_A": 2.78, "interface_dipole_eV": -0.22, "alignment": "staggered (type II), with the lower conduction edge in Sb₂S₃ and the higher valence edge in CdZnTe₂"}, "standard_errors": {"work_of_separation_J_per_m2": 0.01, "valence_offset_eV": 0.06, "conduction_offset_eV": 0.06, "interface_dipole_eV": 0.01, "shortest_distance_across_A": 0.14}, "definitions": {"valence_offset_eV": "The film's valence edge less the substrate's.", "conduction_offset_eV": "The film's conduction edge less the substrate's.", "work_of_separation_J_per_m2": "The energy to part the interface into two relaxed slabs, with the film still strained.", "shortest_distance_across_A": "The shortest distance between an atom of the substrate and one of the film.", "interface_dipole_eV": "How far joining raises the film's levels against the substrate's, from where a common vacuum level puts them.", "standard_errors": "Rough allowances for tied endings, a field in a slab, charge in r²SCAN's bands or a semimetal's gap on the k-mesh. They aren't statistical, and leave out the method's own error."}, "search": ["the learned potential PET-MAD, with D3's dispersion, relaxed 32 placings of 2 pairs of endings, and has a work of separation of 0.22 J/m² for this one", "CdZnTe₂ ends, before relaxing and in one cell of its face, in CdTe, ZnTe at 2.2 Å", "Sb₂S₃ ends, before relaxing and in one cell of its face, in S, SbS at 0.8 Å, SbS at 1.9 Å, SbS at 2.8 Å", "CdZnTe₂'s indices are on its ordered cell's axes, and its (100) is the (110) face of its parent zincblende"], "other_endings": ["in the same DFT with CdZnTe₂ ending in ZnTe, CdTe at 2.2 Å, which ranks 0.02 J/m² behind: valence offset −0.56 eV, conduction offset −0.30 eV, dipole −0.20 eV and work of separation 0.18 J/m², with a bare ionisation energy of 5.42 eV for CdZnTe₂ and S–Zn nearest across (its joined cell's furthest atom, of Zn, moved 0.77 Å)", "another pair of endings ties with the first, in this ranking or in the potential's alone, so its values could have come first"], "bonding": "shortest distance across 2.78 Å (S–Cd, the film's atom first); contacts within 1.17 times their covalent radii and 0.7 Å of both atoms' shortest: S–Cd 1.2 per nm² at 2.78 Å", "structure": {"cell_A": [[4.431, 6.381, 0.0], [-8.861, 6.381, 0.0], [0.0, 0.0, 60.48]], "symbols": "Zn Te Cd Te Zn Te Cd Te Zn Te Cd Te Zn Te Cd Te Zn Te Cd Te Zn Te Cd Te Zn Te Cd Te Zn Te Cd Te Zn Te Cd Te Zn Te Cd Te Zn Te Cd Te Zn Te Cd Te Zn Te Cd Te Zn Te Cd Te Zn Te Cd Te S Sb S S Sb Sb S S Sb S S Sb S S Sb Sb S S Sb S S Sb S S Sb Sb S S Sb S S Sb S S Sb Sb S S Sb S S Sb S S Sb Sb S S Sb S S Sb S S Sb Sb S S Sb S S Sb S S Sb Sb S S Sb S S Sb S S Sb Sb S S Sb S", "substrate_atoms": 60, "positions_from_the_learned_potential_A": [[-2.22, 9.16, 8.64], [-4.43, 8.03, 7.85], [-4.43, 6.47, 10.2], [-2.22, 11.1, 10.36], [-2.22, 9.57, 12.52], [-4.43, 8.11, 12.52], [-4.43, 6.38, 14.74], [-2.22, 11.03, 14.74], [-2.22, 9.57, 16.95], [-4.43, 8.11, 16.95], [-4.43, 6.38, 19.17], [-2.22, 11.03, 19.17], [-2.22, 9.57, 21.38], [-4.43, 8.11, 21.38], [-4.42, 6.37, 23.6], [-2.24, 11.07, 23.54], [-2.25, 9.62, 25.74], [-4.43, 8.08, 25.84], [-4.47, 5.96, 27.64], [-2.18, 10.7, 28.06], [-6.65, 9.16, 8.64], [-0.0, 1.64, 7.85], [0.0, 0.09, 10.2], [2.21, 4.72, 10.36], [2.22, 3.19, 12.52], [0.0, 1.73, 12.52], [0.0, 0.0, 14.74], [2.22, 4.65, 14.74], [2.22, 3.19, 16.95], [0.0, 1.73, 16.95], [0.0, 0.0, 19.17], [2.22, 4.65, 19.17], [2.22, 3.19, 21.38], [0.0, 1.73, 21.38], [-0.02, 0.05, 23.64], [2.24, 4.64, 23.57], [-6.64, 9.56, 25.79], [0.02, 1.71, 25.91], [-4.29, 12.45, 27.84], [2.13, 4.72, 27.88], [-2.22, 2.78, 8.64], [-0.0, 8.03, 7.85], [0.0, 6.47, 10.2], [-2.22, 4.72, 10.36], [-2.22, 3.19, 12.52], [-0.0, 8.11, 12.52], [0.0, 6.38, 14.74], [-2.22, 4.65, 14.74], [-2.22, 3.19, 16.95], [-0.0, 8.11, 16.95], [0.0, 6.38, 19.17], [-2.22, 4.65, 19.17], [-2.22, 3.19, 21.38], [-0.0, 8.11, 21.38], [0.03, 6.35, 23.55], [-2.2, 4.63, 23.65], [-2.17, 3.24, 25.96], [0.0, 8.21, 25.67], [-0.18, 6.08, 27.36], [-2.2, 4.5, 28.28], [-0.55, 7.8, 52.63], [-5.2, 3.94, 51.93], [-1.58, 1.38, 51.84], [-3.38, 9.79, 50.75], [0.84, 6.79, 50.65], [-8.39, 6.23, 49.92], [-4.45, 3.43, 49.67], [2.7, 5.39, 48.87], [-2.51, 9.16, 48.52], [-7.26, 5.39, 47.85], [0.52, 6.99, 46.85], [-1.4, 1.23, 46.19], [-5.01, 3.77, 45.9], [3.34, 5.0, 45.04], [-0.68, 7.87, 44.78], [-7.05, 5.31, 44.19], [-2.22, 1.79, 43.93], [-2.72, 9.4, 43.07], [2.52, 5.56, 42.77], [-8.25, 6.19, 42.12], [-0.5, 7.78, 41.08], [-5.24, 3.96, 40.44], [-1.62, 1.42, 40.15], [-3.32, 9.77, 39.27], [0.71, 6.9, 39.02], [-8.43, 6.27, 38.42], [-4.42, 3.41, 38.17], [2.74, 5.38, 37.3], [-2.5, 9.21, 37.01], [-7.23, 5.39, 36.36], [0.55, 7.03, 35.35], [-1.4, 1.21, 34.67], [-5.05, 3.81, 34.32], [3.31, 4.97, 33.52], [-0.64, 7.76, 33.27], [-6.72, 5.04, 32.72], [-2.22, 1.79, 32.4], [-2.69, 9.32, 31.45], [2.56, 5.5, 31.23], [-8.39, 6.32, 30.55], [-2.77, 4.61, 52.63], [-2.98, 7.13, 51.93], [0.64, 4.57, 51.84], [-5.59, 6.6, 50.75], [-1.37, 3.6, 50.65], [-6.18, 9.42, 49.92], [-2.23, 6.62, 49.67], [0.49, 2.2, 48.87], [-4.73, 5.97, 48.52], [-5.04, 8.58, 47.85], [-1.69, 3.8, 46.85], [0.81, 4.42, 46.19], [-2.79, 6.96, 45.9], [1.13, 1.81, 45.04], [-2.9, 4.68, 44.78], [-4.84, 8.5, 44.19], [-0.0, 4.98, 43.93], [-4.94, 6.21, 43.07], [0.3, 2.37, 42.77], [-6.04, 9.38, 42.12], [-2.72, 4.59, 41.08], [-3.02, 7.15, 40.44], [0.6, 4.61, 40.15], [-5.54, 6.58, 39.27], [-1.51, 3.71, 39.02], [-6.22, 9.46, 38.42], [-2.2, 6.6, 38.17], [0.53, 2.18, 37.3], [-4.71, 6.02, 37.01], [-5.01, 8.58, 36.36], [-1.72, 3.74, 35.33], [0.9, 4.35, 34.65], [-2.75, 6.92, 34.37], [1.1, 1.87, 33.5], [-2.76, 4.63, 33.24], [-4.77, 8.4, 32.64], [-0.08, 5.05, 32.48], [-4.88, 6.13, 31.4], [0.29, 2.39, 31.24], [-5.99, 9.31, 30.64]], "relaxed_positions_A": [[-2.22, 9.16, 8.64], [-4.43, 8.03, 7.85], [-4.43, 6.47, 10.2], [-2.22, 11.1, 10.36], [-2.22, 9.57, 12.52], [-4.43, 8.11, 12.52], [-4.43, 6.38, 14.74], [-2.22, 11.03, 14.74], [-2.22, 9.57, 16.95], [-4.43, 8.11, 16.95], [-4.43, 6.38, 19.17], [-2.22, 11.03, 19.17], [-2.22, 9.57, 21.38], [-4.43, 8.11, 21.38], [-4.41, 6.38, 23.6], [-2.24, 11.08, 23.54], [-2.23, 9.62, 25.73], [-4.43, 8.09, 25.84], [-4.47, 5.96, 27.63], [-2.17, 10.7, 28.06], [-6.65, 9.16, 8.64], [-0.0, 1.64, 7.85], [0.0, 0.09, 10.2], [2.21, 4.72, 10.36], [2.22, 3.19, 12.52], [0.0, 1.73, 12.52], [0.0, 0.0, 14.74], [2.22, 4.65, 14.74], [2.22, 3.19, 16.95], [0.0, 1.73, 16.95], [0.0, 0.0, 19.17], [2.22, 4.65, 19.17], [2.22, 3.19, 21.38], [0.0, 1.73, 21.38], [-0.02, 0.06, 23.64], [2.24, 4.64, 23.58], [-6.64, 9.56, 25.78], [0.02, 1.72, 25.91], [-4.28, 12.43, 27.79], [2.12, 4.73, 27.88], [-2.22, 2.78, 8.64], [-0.0, 8.03, 7.85], [0.0, 6.47, 10.2], [-2.22, 4.72, 10.36], [-2.22, 3.19, 12.52], [0.0, 8.11, 12.52], [0.0, 6.38, 14.74], [-2.22, 4.65, 14.74], [-2.22, 3.19, 16.95], [0.0, 8.11, 16.95], [0.0, 6.38, 19.17], [-2.22, 4.65, 19.17], [-2.22, 3.19, 21.38], [0.0, 8.11, 21.38], [0.02, 6.35, 23.55], [-2.2, 4.63, 23.65], [-2.17, 3.25, 25.97], [0.01, 8.2, 25.68], [-0.2, 6.1, 27.38], [-2.21, 4.5, 28.3], [-0.57, 7.8, 52.64], [-5.21, 3.94, 51.94], [-1.59, 1.38, 51.85], [-3.39, 9.79, 50.75], [0.83, 6.79, 50.66], [-8.41, 6.22, 49.93], [-4.46, 3.42, 49.67], [2.69, 5.39, 48.87], [-2.53, 9.16, 48.53], [-7.27, 5.39, 47.85], [0.51, 6.99, 46.86], [-1.42, 1.23, 46.2], [-5.02, 3.77, 45.91], [3.33, 5.0, 45.05], [-0.7, 7.86, 44.79], [-7.07, 5.31, 44.2], [-2.23, 1.79, 43.93], [-2.74, 9.4, 43.08], [2.5, 5.55, 42.78], [-8.27, 6.18, 42.13], [-0.52, 7.78, 41.09], [-5.25, 3.96, 40.45], [-1.63, 1.42, 40.16], [-3.34, 9.77, 39.28], [0.69, 6.89, 39.03], [-8.45, 6.27, 38.43], [-4.43, 3.41, 38.18], [2.73, 5.37, 37.31], [-2.51, 9.2, 37.02], [-7.24, 5.39, 36.37], [0.55, 7.04, 35.35], [-1.4, 1.23, 34.69], [-5.08, 3.81, 34.35], [3.31, 4.95, 33.52], [-0.67, 7.79, 33.29], [-6.74, 5.06, 32.7], [-2.2, 1.8, 32.42], [-2.67, 9.31, 31.47], [2.58, 5.44, 31.19], [-8.38, 6.29, 30.55], [-2.78, 4.61, 52.64], [-3.0, 7.13, 51.94], [0.62, 4.57, 51.85], [-5.6, 6.6, 50.75], [-1.39, 3.6, 50.66], [-6.19, 9.41, 49.93], [-2.25, 6.61, 49.67], [0.47, 2.2, 48.87], [-4.74, 5.97, 48.53], [-5.06, 8.58, 47.85], [-1.71, 3.8, 46.86], [0.8, 4.42, 46.2], [-2.81, 6.96, 45.91], [1.11, 1.81, 45.05], [-2.91, 4.67, 44.79], [-4.85, 8.5, 44.2], [-0.02, 4.98, 43.93], [-4.95, 6.21, 43.08], [0.29, 2.36, 42.78], [-6.05, 9.37, 42.13], [-2.73, 4.59, 41.09], [-3.03, 7.15, 40.45], [0.58, 4.61, 40.16], [-5.55, 6.58, 39.28], [-1.52, 3.7, 39.03], [-6.23, 9.46, 38.43], [-2.22, 6.6, 38.18], [0.51, 2.18, 37.31], [-4.73, 6.01, 37.02], [-5.03, 8.58, 36.37], [-1.73, 3.75, 35.36], [0.93, 4.36, 34.64], [-2.76, 6.92, 34.41], [1.12, 1.88, 33.5], [-2.76, 4.63, 33.27], [-4.79, 8.41, 32.65], [-0.09, 5.03, 32.49], [-4.88, 6.14, 31.41], [0.27, 2.38, 31.25], [-5.97, 9.3, 30.61]], "largest_force_eV_per_A": 0.048}, "run_times": ["structure search with the learned potential PET-MAD and D3 (140 atoms): 262 s on 16 vCPUs (AMD EPYC).", "r²SCAN+rVV10 potentials and edges of a bulk crystal in our DFT code, 2 runs (4 to 20 atoms): 5 to 6 s each on 16 vCPUs (AMD EPYC).", "HSE06 band edges of a bulk crystal in our DFT code, 2 runs (4 to 20 atoms): 8 to 18 s each on 16 vCPUs (AMD EPYC).", "r²SCAN+rVV10 relaxation of a slab in our DFT code, 5 runs (60 to 140 atoms): 39 to 293 s each on 16 vCPUs (Intel Xeon).", "r²SCAN+rVV10 single point of a slab in our DFT code, 5 runs (60 to 140 atoms): 45 to 265 s each on 16 vCPUs (AMD EPYC, Intel Xeon)."]}